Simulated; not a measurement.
{"formula": "HoB12H12", "space_group": "C2/c", "property": "effective masses", "method": {"name": "r²SCAN without spin–orbit coupling or phonons, as the bare bands' conductivity masses, averaged over each edge's carriers at 300 K", "program": "Our DFT code and BoltzTraP2 26.3.1", "known_error": "We have no test on magnets or on bands as narrow as its holes', whose masses depend strongly on the functional, and whose real carriers often hop as small polarons."}, "notes": ["The layers lie in the ab plane.", "A carrier's mass is the harmonic mean over directions.", "The distance to the next band is the least at one k-point, among the states within 0.1 eV of the edge.", "Real 4f levels, which are left out, can lie within the gap, and then take the place of a band edge.", "The moments are held in their order, which a real crystal may have lost at 300 K. Another order, even of nearly the same energy, can halve or double a heavy mass.", "Values are capped at 50 mₑ. A heavier mass is only rough, and the interpolation's noise can make it far too light.", "Coordinates of k are in the reciprocal axes of the conventional cell.", "The remaining notes are on the crystal's structure and ground state.", "Ho is calculated as trivalent, with its 4f electrons held in the core, so their moment and levels are left out. Its PAW file is pslibrary's, regenerated with an added f projector that was set by agreement with VASP.", "r²SCAN can choose the wrong magnetic order, or give one to a crystal that really has none."], "caution": "The crystal's structure or ground state is in some doubt; see the notes after the results.", "values": {"electron_mass_mₑ": 1.7, "electron_masses_by_direction_mₑ": {"along b": 1.1, "at 16° from the normal to the bc plane": 1.8, "at 16° from c": 3.2}, "electron_mass_within_layers_mₑ": 1.4, "electron_density_of_states_mass_mₑ": 1.6, "effective_density_of_conduction_states_at_300_K_per_cm3": 5e+19, "conduction_bottom_at": "zone-boundary point k = (0, 0, 0.5)", "distance_to_the_next_conduction_band_of_its_spin_eV": 0.04, "hole_mass_mₑ": 5.3, "hole_masses_by_direction_mₑ": {"along a": 1.9, "along b": 25, "normal to the ab plane": "over 50"}, "hole_mass_within_layers_mₑ": 3.6, "hole_density_of_states_mass_mₑ": 8.5, "effective_density_of_valence_states_at_300_K_per_cm3": 6.2e+20, "valence_top_at": "near k = (0.57, 0, −0.01)", "distance_to_the_next_valence_band_of_its_spin_eV": "over 3"}, "structure": {"cell": {"a": 6.629, "b": 12.288, "c": 12.498, "beta": 91.55}, "sites": [["Ho", "4e", 0, 0.1937, 0.25], ["B", "8f", 0.0423, 0.1382, 0.8858], ["B", "8f", 0.0877, 0.0223, 0.8046], ["B", "8f", 0.0893, 0.2549, 0.8046], ["B", "8f", 0.1598, 0.2099, 0.6761], ["B", "8f", 0.1632, 0.0659, 0.6747], ["B", "8f", 0.2397, 0.1382, 0.7929], ["H", "8f", 0.0752, 0.1388, -0.0203], ["H", "8f", 0.0891, 0.3594, 0.1722], ["H", "8f", 0.1629, 0.3363, 0.8427], ["H", "8f", 0.1547, 0.0588, 0.3475], ["H", "8f", 0.2207, 0.4836, 0.3771], ["H", "8f", 0.2213, 0.2412, 0.3796]], "relaxed_in": "r²SCAN", "starting_structure": "a guess, made by putting other elements into another crystal's structure, and relaxing or resizing it with learned potentials"}, "ground_state": {"method": "r²SCAN", "program": "our DFT code", "energy_above_hull_meV_per_atom": 0, "magnetic_order_without_4f_moments": "antiferromagnetic"}, "notes_on_the_results": {"notes": ["Holes, whose edge lies at a point near k = (0.57, 0, −0.01): 1.93 mₑ along a, 24.6 along b and 150 normal to the ab plane, with a harmonic mean of 5.31. Within the layers the mass runs from 1.93 mₑ along a to 24.6 along b, with a harmonic mean of 3.58. Their density-of-states mass, with all bands and valleys, is 8.50 mₑ. At the edge's own wavevector, the next band of its spin lies 4.57 eV lower. Among the states within 0.1 eV of the edge, that vertical distance falls to about 4.45 eV.", "The remaining notes are on the crystal's structure and ground state.", "The crystal's relaxation moved far from the starting structure.", "Where a spin is spread over several atoms, as here, the gap in r²SCAN was typically about half of HSE06's in our tests."]}, "run_times": {"this_property": ["Our DFT code, r²SCAN single point with band energies, 6 runs (50 atoms, 108 k-points, spin-polarised): from 32 s (bands at 39 k-points) to 5.1 min (bands at 320 k-points) on 16 vCPUs, summing to 12 min.", "BoltzTraP2, band interpolation and Boltzmann transport (50 atoms, 10 bands, 517 irreducible k-points): 4 s on 4 vCPUs (Intel Xeon).", "Together these used 3.1 vCPU-hours."]}}